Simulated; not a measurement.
{"material": "Fm-3m NiSi₂(111) on P2₁/c NdPO₄(010)", "family": "metals on semiconductors and insulators", "design": {"substrate": "NdPO4", "film": "NiSi2", "fit": 1}, "method": "One abrupt interface between two stoichiometric slabs in vacuum, at 0 K, with the film strained to the substrate. Indices are on the axes of each space group's standard setting. Each crystal was relaxed beforehand in r²SCAN+rVV10 in VASP. The learned potential PET-MAD ranked its faces and endings, and with D3 chose the arrangement, and but for magnetic metals and some other magnets set the film's thinning and inner displacements and each slab's far face, which DFT holds as they are. r²SCAN+rVV10 in our DFT code (PAW, 480 eV, dipole correction) relaxed up to 6 Å on each side of the interface, and the same atoms of each slab alone, for up to three pairs of endings. The values are those of the pair with the highest work of separation less the cost of its two cuts, which is the potential's less what the bare slabs gain in DFT. Band edges are those of the unstrained bulk crystals in HSE06, plus any spin–orbit shift from r²SCAN in VASP, lined up by the atoms' potentials in each slab's middle, and followed to the interface along any field there.", "check_against_measurements": {"summary": "The barriers were compared with published measurements on 249 pairs, whatever face was measured and with a pair's two barriers related by its measured gap, and were 0.45 eV off for electrons and 0.53 for holes (root mean square), with the largest misses on wide gaps. Their differences between two substrates under one metal beat predicting none, though for electrons only narrowly without the gaps of over 5 eV, but those between two metals on one substrate didn't: they were 0.44 eV off against 0.38, though 70% of those measured at 0.2 eV or more had the right sign. The works were compared with those of 62 pairs, mostly from liquid drops on ceramics or glass and then raised by 28% (the median by which the solid metals' calculated surface energies exceed their liquids' measured surface tensions), and were 0.76 J/m² too high on average, most of all on nitrides, SiC and diamond, and their differences were worse than predicting none (1.04 against 0.54 J/m²). The dipole is unchecked. Where two metals' barriers were calculated to differ by 0.65 eV or more, the measured difference was typically a third of that, so a ranking of metals is the calculation's, and may not hold in real contacts. The 25 electron barriers that were calculated at 0.6 eV or less, with 1.5 eV or more for holes, were 0.5 eV too low on average. About a fifth of the library was added after this comparison: most of its magnets, ordered alloys and semimetals, every crystal of over 24 atoms, and those with Pr, Nd or a noble gas. Eleven electron barriers with those metals, seven of them Cr's, were then 0.77 eV off, or 0.43 without Cr on BN, which was 2.2 eV too low. Three more were stopped unfinished.", "properties": {"electron barrier": {"bar": "missed, with an error in a change of substrate of 0.63 eV, against a bar of 0.40 and 1.31 for predicting no change", "least_change_taken_as_resolved": "0.65 eV"}, "hole barrier": {"bar": "missed, with an error in a change of substrate of 0.80 eV, against a bar of 0.40 and 1.71 for predicting no change", "least_change_taken_as_resolved": "0.8 eV"}}, "failed": {"a barrier's change between two metals on one substrate": "an error of 0.44 eV, against a bar of 0.40 and 0.38 for predicting no change", "work of separation": "an error in a change of 1.04 J/m², against a bar of 0.45 and 0.54 for predicting no change"}}, "known_limit": "Against measurements of liquid metals on crystals with a gap, this method's works of separation did worse than predicting no change. They are those of ideal, clean faces, and can be many times the measured ones, above all on diamond, SiC and nitrides.", "warnings": ["The 4f electrons of Nd are held in the core, as for a trivalent atom, by pslibrary's PAW files with an added f projector that was set by agreement with VASP.", "In real NdPO₄, 4f levels can lie inside this gap, which may then be narrower by half an eV or more, and neither code has them.", "Nothing tests how far the two crystals would react in time, or whether this interface could be grown. Other faces, endings or oxygen contents can give very different values."], "substrate": {"formula": "NdPO4", "space_group": "P2_1/c", "lattice_lengths_A": [6.391, 6.945, 8.117], "face": "(010)", "cells_in_the_ending": 1, "outer_planes_before_relaxing": "O, O at 0.7 Å, NdPO at 1.1 Å, O at 1.4 Å", "on_the_relaxed_bare_face": "each element's outermost atom lies at a depth of 0.0 Å for O, 1.0 Å for P and 1.1 Å for Nd", "hse06_gap_eV": 7.51, "r2scan_rvv10_gap_without_spin_orbit_coupling_eV": 6.37, "spin_orbit_coupling_included": true, "bare_ionisation_energy_eV": 8.34, "bare_electron_affinity_eV": 0.82}, "film": {"formula": "NiSi2", "space_group": "Fm-3m", "lattice_lengths_A": [5.375, 5.375, 5.375], "face": "(111)", "cells_in_the_ending": 1, "outer_planes_before_relaxing": "Si, Ni at 0.8 Å, Si at 1.6 Å", "on_the_relaxed_bare_face": "each element's outermost atom lies at a depth of 0.0 Å for Si and 0.7 Å for Ni", "note": "The lattice lengths are the unstrained crystal's, and the bare levels the strained film's.", "bare_work_function_eV": 4.51}, "fit": "7 cells of NiSi₂(111) on 2 of NdPO₄(010), with [1-21] along [100], in 83.5 Å² and 228 atoms; the film is strained by −1.7% and −2.9% in the plane and +2.0% along its normal", "values": {"electron_barrier_eV": 3.03, "hole_barrier_eV": 4.49, "work_of_separation_J_per_m2": 0.6, "shortest_distance_across_A": 1.79, "interface_dipole_eV": 0.66}, "standard_errors": {}, "definitions": {"electron_barrier_eV": "The substrate's conduction edge less the Fermi level.", "hole_barrier_eV": "The Fermi level less the substrate's valence edge.", "work_of_separation_J_per_m2": "The energy to part the interface into two relaxed slabs, with the film still strained.", "shortest_distance_across_A": "The shortest distance between an atom of the substrate and one of the film.", "interface_dipole_eV": "How far joining raises the film's levels against the substrate's, from where a common vacuum level puts them."}, "search": ["the learned potential PET-MAD, with D3's dispersion, relaxed 32 placings, and has a work of separation of 0.67 J/m² for this one", "NdPO₄ ends, before relaxing and in one cell of its face, in O, O at 0.7 Å, NdPO at 1.1 Å, O at 1.4 Å", "NiSi₂ ends, before relaxing and in one cell of its face, in Si, Ni at 0.8 Å, Si at 1.6 Å", "the potential has no spin, and was given La in place of Nd"], "other_endings": [], "bonding": "shortest distance across 1.79 Å (Si–O, the film's atom first); contacts within 1.17 times their covalent radii and 0.7 Å of both atoms' shortest: Si–O 2.4 per nm² at 1.79–1.81 Å, Si–Nd 3.6 per nm² at 3.27–3.40 Å, Ni–Nd 1.2 per nm² at 3.60 Å", "structure": {"cell_A": [[6.391, 0.0, 0.0], [-3.156, 13.073, 0.0], [0.0, 0.0, 48.0]], "symbols": "O O Nd P O O O O P Nd O O O O Nd P O O O O P Nd O O O O Nd P O O O O P Nd O O O O Nd P O O O O P Nd O O O O Nd P O O O O P Nd O O O O Nd P O O O O P Nd O O O O Nd P O O O O P Nd O O O O Nd P O O O O P Nd O O O O Nd P O O O O P Nd O O O O Nd P O O O O P Nd O O O O Nd P O O O O P Nd O O O O Nd P O O O O P Nd O O Si Ni Si Si Ni Si Si Ni Si Si Ni Si Si Ni Si Si Ni Si Si Ni Si Si Ni Si Si Ni Si Si Ni Si Si Ni Si Si Ni Si Si Ni Si Si Ni Si Si Ni Si Si Ni Si Si Ni Si Si Ni Si Si Ni Si Si Ni Si Si Ni Si Si Ni Si Si Ni Si Si Ni Si Si Ni Si Si Ni Si Si Ni Si Si Ni Si", "substrate_atoms": 144, "positions_from_the_learned_potential_A": [[1.97, 1.79, 7.15], [4.05, 3.2, 7.81], [-0.12, 1.97, 8.3], [3.1, 2.03, 8.14], [4.83, 6.06, 8.53], [4.03, 0.8, 8.33], [0.3, 4.29, 8.67], [2.39, 2.46, 9.47], [-0.57, 5.31, 9.44], [2.65, 5.06, 9.44], [0.47, 6.25, 10.04], [4.94, 4.64, 10.52], [-0.08, 1.73, 10.71], [4.47, 0.11, 11.34], [2.18, 1.44, 11.74], [5.35, 1.27, 11.81], [2.2, 4.06, 11.82], [4.4, 2.39, 12.21], [0.46, 5.74, 12.73], [-0.18, 0.77, 13.0], [1.37, 4.55, 13.03], [4.61, 4.7, 13.06], [0.39, 3.44, 13.42], [2.38, 4.91, 14.12], [2.43, 1.62, 14.19], [4.42, 3.1, 14.89], [0.2, 1.84, 15.25], [3.44, 1.98, 15.29], [4.99, 5.77, 15.32], [4.36, 0.81, 15.64], [0.37, 4.08, 16.15], [2.59, 2.5, 16.47], [-0.54, 5.25, 16.5], [2.6, 5.11, 16.53], [0.43, 6.37, 16.89], [4.84, 4.89, 17.6], [-0.02, 1.64, 17.66], [4.38, 0.17, 18.37], [2.21, 1.43, 18.73], [5.36, 1.29, 18.76], [2.23, 4.04, 18.79], [4.44, 2.45, 19.11], [0.45, 5.72, 19.62], [-0.18, 0.77, 19.95], [1.37, 4.55, 19.97], [4.61, 4.7, 20.01], [0.39, 3.44, 20.37], [2.38, 4.91, 21.07], [2.43, 1.62, 21.14], [4.42, 3.1, 21.84], [0.2, 1.84, 22.2], [3.44, 1.98, 22.23], [4.99, 5.77, 22.26], [4.35, 0.8, 22.54], [0.43, 4.15, 23.06], [2.62, 2.47, 23.46], [-0.52, 5.27, 23.44], [2.68, 5.1, 23.48], [0.36, 6.45, 23.87], [4.93, 4.83, 24.57], [-0.13, 1.86, 24.73], [4.29, 0.29, 25.26], [2.14, 1.45, 25.84], [5.36, 1.24, 25.81], [2.63, 4.16, 25.85], [4.51, 2.31, 26.54], [0.74, 5.7, 26.76], [-0.08, 0.5, 26.75], [1.7, 4.55, 27.01], [4.97, 4.59, 27.07], [0.88, 3.31, 27.31], [2.73, 5.0, 28.14], [0.39, 8.32, 7.15], [2.47, 9.74, 7.81], [-1.7, 8.5, 8.3], [1.52, 8.57, 8.14], [3.25, 12.59, 8.53], [2.45, 7.34, 8.33], [-1.28, 10.82, 8.67], [0.81, 9.0, 9.47], [-2.15, 11.84, 9.44], [1.08, 11.6, 9.44], [-1.11, 12.79, 10.04], [3.36, 11.18, 10.52], [-1.65, 8.27, 10.71], [2.89, 6.65, 11.34], [0.6, 7.97, 11.74], [3.77, 7.8, 11.81], [0.62, 10.6, 11.82], [2.82, 8.92, 12.21], [-1.12, 12.27, 12.73], [-1.76, 7.31, 13.0], [-0.21, 11.09, 13.03], [3.04, 11.24, 13.06], [-1.18, 9.97, 13.42], [0.8, 11.45, 14.12], [0.85, 8.16, 14.19], [2.84, 9.64, 14.89], [-1.38, 8.37, 15.25], [1.86, 8.52, 15.29], [3.41, 12.3, 15.32], [2.78, 7.35, 15.64], [-1.2, 10.62, 16.15], [1.01, 9.03, 16.47], [-2.12, 11.79, 16.5], [1.03, 11.64, 16.53], [-1.14, 12.91, 16.89], [3.26, 11.43, 17.6], [-1.6, 8.18, 17.66], [2.8, 6.7, 18.37], [0.63, 7.97, 18.73], [3.78, 7.82, 18.76], [0.65, 10.58, 18.79], [2.86, 8.99, 19.11], [-1.12, 12.26, 19.62], [-1.76, 7.31, 19.95], [-0.21, 11.09, 19.97], [3.04, 11.24, 20.01], [-1.18, 9.97, 20.37], [0.8, 11.45, 21.07], [0.85, 8.16, 21.14], [2.84, 9.64, 21.84], [-1.38, 8.37, 22.2], [1.86, 8.52, 22.23], [3.41, 12.3, 22.26], [2.77, 7.34, 22.52], [-1.18, 10.68, 23.11], [1.04, 9.02, 23.45], [-2.14, 11.81, 23.48], [1.05, 11.66, 23.49], [-1.24, 12.97, 23.92], [3.27, 11.38, 24.58], [-1.75, 8.35, 24.68], [2.69, 6.8, 25.18], [0.52, 7.98, 25.76], [3.73, 7.75, 25.76], [0.86, 10.66, 25.88], [2.83, 8.79, 26.46], [-1.01, 12.21, 26.78], [4.69, 7.0, 26.7], [-0.18, 10.95, 26.96], [3.13, 11.1, 27.12], [-1.12, 9.76, 27.08], [0.66, 11.07, 28.28], [1.95, 3.45, 40.85], [4.09, 3.45, 40.06], [3.03, 1.59, 39.29], [4.09, 3.46, 37.76], [3.03, 1.59, 36.92], [1.97, 3.46, 36.13], [3.02, 1.59, 34.6], [1.96, 3.46, 33.82], [4.09, 3.48, 32.98], [1.95, 3.46, 31.44], [4.07, 3.49, 30.69], [3.03, 1.58, 29.84], [-1.21, 12.79, 40.85], [0.92, 12.79, 40.06], [-0.14, 10.93, 39.29], [0.92, 12.79, 37.76], [-0.14, 10.93, 36.92], [-1.19, 12.8, 36.13], [-0.14, 10.92, 34.59], [-1.2, 12.79, 33.82], [0.95, 12.8, 33.03], [-1.19, 12.83, 31.43], [0.97, 12.83, 30.8], [0.02, 10.97, 29.92], [5.14, 1.58, 40.85], [0.89, 1.59, 40.06], [3.06, 12.79, 39.29], [0.89, 1.59, 37.76], [3.06, 12.8, 36.92], [5.16, 1.59, 36.13], [3.06, 12.8, 34.6], [5.15, 1.61, 33.83], [0.9, 1.59, 33.01], [5.15, 1.63, 31.45], [0.89, 1.61, 30.73], [3.09, 12.82, 29.9], [-1.23, 9.05, 40.85], [0.91, 9.06, 40.06], [-0.15, 7.19, 39.29], [0.91, 9.06, 37.76], [-0.15, 7.19, 36.92], [-1.21, 9.06, 36.13], [-0.16, 7.2, 34.6], [-1.21, 9.05, 33.8], [0.93, 9.07, 33.0], [-1.22, 9.0, 31.4], [0.94, 9.07, 30.74], [-0.13, 7.21, 29.84], [1.98, 10.92, 40.85], [-2.28, 10.92, 40.06], [3.05, 9.06, 39.29], [-2.28, 10.93, 37.76], [3.05, 9.06, 36.92], [2.0, 10.93, 36.13], [3.05, 9.06, 34.6], [2.02, 10.93, 33.8], [-2.22, 10.92, 32.94], [2.06, 10.93, 31.43], [-2.17, 10.93, 30.62], [3.08, 9.05, 29.84], [-1.24, 5.32, 40.85], [0.9, 5.32, 40.06], [-0.16, 3.46, 39.29], [0.9, 5.32, 37.76], [-0.16, 3.46, 36.92], [-1.22, 5.33, 36.13], [-0.17, 3.47, 34.61], [-1.23, 5.33, 33.83], [0.91, 5.33, 33.02], [-1.24, 5.33, 31.45], [0.88, 5.35, 30.76], [-0.18, 3.48, 29.94], [1.96, 7.18, 40.85], [4.1, 7.19, 40.06], [3.04, 5.32, 39.29], [4.1, 7.19, 37.76], [3.04, 5.33, 36.92], [1.98, 7.2, 36.13], [3.03, 5.33, 34.61], [1.98, 7.2, 33.83], [4.11, 7.19, 32.96], [1.96, 7.2, 31.44], [4.08, 7.14, 30.65], [2.93, 5.29, 29.87]], "relaxed_positions_A": [[1.97, 1.79, 7.15], [4.05, 3.2, 7.81], [-0.12, 1.97, 8.3], [3.1, 2.03, 8.14], [4.83, 6.06, 8.53], [4.03, 0.8, 8.33], [0.3, 4.29, 8.67], [2.39, 2.46, 9.47], [-0.57, 5.31, 9.44], [2.65, 5.06, 9.44], [0.47, 6.25, 10.04], [4.94, 4.64, 10.52], [-0.08, 1.73, 10.71], [4.47, 0.11, 11.34], [2.18, 1.44, 11.74], [5.35, 1.27, 11.81], [2.2, 4.06, 11.82], [4.4, 2.39, 12.21], [0.46, 5.74, 12.73], [-0.18, 0.77, 13.0], [1.37, 4.55, 13.03], [4.61, 4.7, 13.06], [0.39, 3.44, 13.42], [2.38, 4.91, 14.12], [2.43, 1.62, 14.19], [4.42, 3.1, 14.89], [0.2, 1.84, 15.25], [3.44, 1.98, 15.29], [4.99, 5.77, 15.32], [4.36, 0.81, 15.64], [0.37, 4.08, 16.15], [2.59, 2.5, 16.47], [-0.54, 5.25, 16.5], [2.6, 5.11, 16.53], [0.43, 6.37, 16.89], [4.84, 4.89, 17.6], [-0.02, 1.64, 17.66], [4.38, 0.17, 18.37], [2.21, 1.43, 18.73], [5.36, 1.29, 18.76], [2.23, 4.04, 18.79], [4.44, 2.45, 19.11], [0.45, 5.72, 19.62], [-0.18, 0.77, 19.95], [1.37, 4.55, 19.97], [4.61, 4.7, 20.01], [0.39, 3.44, 20.37], [2.38, 4.91, 21.07], [2.43, 1.62, 21.14], [4.42, 3.1, 21.84], [0.2, 1.84, 22.2], [3.44, 1.98, 22.23], [4.99, 5.77, 22.26], [4.37, 0.8, 22.53], [0.45, 4.13, 23.04], [2.6, 2.47, 23.45], [-0.51, 5.24, 23.43], [2.67, 5.12, 23.45], [0.39, 6.4, 23.87], [4.9, 4.8, 24.53], [-0.12, 1.83, 24.64], [4.26, 0.3, 25.18], [2.12, 1.42, 25.75], [5.35, 1.23, 25.73], [2.6, 4.15, 25.75], [4.51, 2.32, 26.45], [0.72, 5.71, 26.7], [-0.08, 0.47, 26.65], [1.69, 4.55, 26.92], [4.96, 4.57, 26.95], [0.84, 3.32, 27.21], [2.75, 4.96, 28.02], [0.39, 8.32, 7.15], [2.47, 9.74, 7.81], [-1.7, 8.5, 8.3], [1.52, 8.57, 8.14], [3.25, 12.59, 8.53], [2.45, 7.34, 8.33], [-1.28, 10.82, 8.67], [0.81, 9.0, 9.47], [-2.15, 11.84, 9.44], [1.08, 11.6, 9.44], [-1.11, 12.79, 10.04], [3.36, 11.18, 10.52], [-1.65, 8.27, 10.71], [2.89, 6.65, 11.34], [0.6, 7.97, 11.74], [3.77, 7.8, 11.81], [0.62, 10.6, 11.82], [2.82, 8.92, 12.21], [-1.12, 12.27, 12.73], [-1.76, 7.31, 13.0], [-0.21, 11.09, 13.03], [3.04, 11.24, 13.06], [-1.18, 9.97, 13.42], [0.8, 11.45, 14.12], [0.85, 8.16, 14.19], [2.84, 9.64, 14.89], [-1.38, 8.37, 15.25], [1.86, 8.52, 15.29], [3.41, 12.3, 15.32], [2.78, 7.35, 15.64], [-1.2, 10.62, 16.15], [1.01, 9.03, 16.47], [-2.12, 11.79, 16.5], [1.03, 11.64, 16.53], [-1.14, 12.91, 16.89], [3.26, 11.43, 17.6], [-1.6, 8.18, 17.66], [2.8, 6.7, 18.37], [0.63, 7.97, 18.73], [3.78, 7.82, 18.76], [0.65, 10.58, 18.79], [2.86, 8.99, 19.11], [-1.12, 12.26, 19.62], [-1.76, 7.31, 19.95], [-0.21, 11.09, 19.97], [3.04, 11.24, 20.01], [-1.18, 9.97, 20.37], [0.8, 11.45, 21.07], [0.85, 8.16, 21.14], [2.84, 9.64, 21.84], [-1.38, 8.37, 22.2], [1.86, 8.52, 22.23], [3.41, 12.3, 22.26], [2.79, 7.34, 22.52], [-1.16, 10.66, 23.09], [1.02, 9.01, 23.44], [-2.13, 11.78, 23.46], [1.05, 11.68, 23.47], [-1.22, 12.94, 23.91], [3.26, 11.36, 24.55], [-1.71, 8.31, 24.59], [2.69, 6.78, 25.13], [0.54, 7.96, 25.68], [3.75, 7.73, 25.69], [0.92, 10.69, 25.79], [2.85, 8.79, 26.37], [-0.99, 12.21, 26.71], [4.73, 6.98, 26.62], [-0.14, 10.96, 26.88], [3.19, 11.07, 27.06], [-1.07, 9.76, 26.97], [0.72, 11.08, 28.19], [1.94, 3.46, 40.77], [4.08, 3.46, 39.97], [3.02, 1.6, 39.21], [4.08, 3.46, 37.68], [3.02, 1.6, 36.84], [1.96, 3.47, 36.04], [3.02, 1.59, 34.52], [1.98, 3.47, 33.72], [4.11, 3.47, 32.88], [1.97, 3.45, 31.34], [4.09, 3.48, 30.59], [3.04, 1.57, 29.79], [-1.22, 12.79, 40.77], [0.92, 12.8, 39.97], [-0.15, 10.93, 39.21], [0.91, 12.8, 37.68], [-0.15, 10.94, 36.84], [-1.2, 12.81, 36.04], [-0.14, 10.92, 34.5], [-1.2, 12.79, 33.72], [0.95, 12.81, 32.93], [-1.19, 12.82, 31.33], [0.98, 12.83, 30.7], [0.03, 10.96, 29.83], [5.13, 1.59, 40.77], [0.88, 1.59, 39.97], [3.05, 12.8, 39.21], [0.88, 1.6, 37.68], [3.05, 12.8, 36.84], [5.15, 1.6, 36.04], [3.06, 12.8, 34.52], [5.16, 1.62, 33.74], [0.91, 1.6, 32.91], [5.16, 1.62, 31.36], [0.9, 1.61, 30.65], [3.1, 12.82, 29.81], [-1.23, 9.06, 40.77], [0.9, 9.06, 39.97], [-0.16, 7.2, 39.21], [0.9, 9.07, 37.68], [-0.16, 7.2, 36.84], [-1.21, 9.07, 36.04], [-0.16, 7.2, 34.51], [-1.22, 9.06, 33.7], [0.93, 9.06, 32.9], [-1.23, 9.02, 31.29], [0.94, 9.06, 30.65], [-0.13, 7.21, 29.82], [1.97, 10.93, 40.77], [-2.28, 10.93, 39.97], [3.04, 9.07, 39.21], [-2.29, 10.93, 37.68], [3.04, 9.07, 36.84], [1.99, 10.94, 36.04], [3.05, 9.06, 34.52], [2.02, 10.93, 33.7], [-2.23, 10.93, 32.83], [2.07, 10.93, 31.31], [-2.17, 10.93, 30.5], [3.08, 9.05, 29.74], [-1.25, 5.32, 40.77], [0.89, 5.33, 39.97], [-0.17, 3.46, 39.21], [0.89, 5.33, 37.68], [-0.17, 3.46, 36.84], [-1.23, 5.34, 36.04], [-0.16, 3.47, 34.52], [-1.22, 5.33, 33.74], [0.91, 5.34, 32.91], [-1.23, 5.33, 31.37], [0.89, 5.33, 30.65], [-0.16, 3.46, 29.9], [1.96, 7.19, 40.77], [4.09, 7.2, 39.97], [3.03, 5.33, 39.21], [4.09, 7.2, 37.68], [3.03, 5.33, 36.84], [1.98, 7.2, 36.04], [3.03, 5.33, 34.53], [1.99, 7.2, 33.73], [4.11, 7.19, 32.86], [1.97, 7.19, 31.35], [4.09, 7.14, 30.56], [2.96, 5.29, 29.79]], "largest_force_eV_per_A": 0.071}, "run_times": ["structure search with the learned potential PET-MAD and D3 (228 atoms): 1,142 s on 16 vCPUs (AMD EPYC).", "r²SCAN+rVV10 potentials and edges of a bulk crystal in our DFT code (24 atoms): 10 s on 16 vCPUs (AMD EPYC).", "HSE06 band edges of a bulk crystal in our DFT code (24 atoms): 28 s on 60 vCPUs (AMD EPYC).", "r²SCAN+rVV10 relaxation of a slab in our DFT code, 3 runs (84 to 228 atoms): 102 to 830 s each on 16 vCPUs (AMD EPYC, Intel Xeon).", "r²SCAN+rVV10 single point of a slab in our DFT code (228 atoms): 509 s on 60 vCPUs (Intel Xeon).", "r²SCAN+rVV10 single point of a slab in our DFT code, 2 runs (84 to 144 atoms): 137 to 248 s each on 16 vCPUs (Intel Xeon)."]}